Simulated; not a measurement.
{"formula": "Ti2NiSb2", "space_group": "P6_3/mmc", "property": "plasma frequency and Fermi velocity", "method": {"name": "r²SCAN", "program": "The DFT code and BoltzTraP2 26.3.1", "known_error": "In our tests on 28 metals, its plasma frequencies missed the measured ones by 13% in the median and were mostly too high, most of all in the magnets Fe and FeSn, at 1.7 and 2.6 times the measured."}, "notes": ["BoltzTraP2 interpolated the bands from 693 irreducible k-points. The sums over the Fermi surface are at 300 K, without spin–orbit coupling. The plasma frequency is Drude's, unscreened. All electrons are taken to have one mean free path λ, which isn't calculated. Correlations that make electrons heavier are left out.", "These are the figures of the magnetic order that is given, and can change much with that order."], "caution": "The crystal's structure or ground state is in some doubt; see the notes after the results.", "values": {"plasma_frequency_eV": 1.6, "rms_fermi_velocity_1e5_m_per_s": 2.12, "resistivity_times_mean_free_path_1e-16_ohm_m2": 44.1, "lowest_plasma_frequency_eV": 1.41, "highest_plasma_frequency_eV": 1.94, "resistivity_times_mean_free_path_along_best_axis_1e-16_ohm_m2": 32.0, "resistivity_times_mean_free_path_along_worst_axis_1e-16_ohm_m2": 54.3}, "structure": {"cell": {"a": 4.206, "c": 11.986}, "sites": [["Ti", "4f", "1/3", "2/3", 0.6182], ["Ni", "2b", 0, 0, 0.25], ["Sb", "2a", 0, 0, 0], ["Sb", "2c", "1/3", "2/3", 0.25]], "relaxed_in": "r²SCAN", "starting_structure": "a guess, made by putting other elements into a known structure and scaling its cell"}, "ground_state": {"method": "r²SCAN", "program": "dft", "energy_above_hull_meV_per_atom": 168, "magnetic_order": "antiferromagnetic"}, "notes_on_the_results": {"notes": ["The plasma frequency is 1.41 eV in the ab plane and 1.94 along c, with a root mean square of 1.60. On their own k-mesh, these sums have 0.40 states per eV and atom at the Fermi level.", "The resistivity times λ is 54.3 × 10⁻¹⁶ Ω m² in the ab plane and 32.0 along c, with a harmonic mean of 44.1.", "The remaining notes are on the crystal's structure and ground state.", "Only some starts reach its moments, and DFT often gives such a metal moments that the real one lacks, so this one's may not be real."]}, "run_times": {"this_property": ["r²SCAN single point with band energies, 8 runs (20 atoms, 288 k-points, spin-polarised): from 45 s (bands at 48 k-points) to 2.7 min (bands at 320 k-points) on 16 vCPUs (AMD EPYC), summing to 14 min.", "BoltzTraP2, band interpolation and Boltzmann transport, 4 runs (20 atoms, 24 bands): from 4 s (48 irreducible k-points) to 7 s (693 irreducible k-points) on 4 vCPUs (Intel Xeon), summing to 21 s.", "Together these used 3.8 vCPU-hours."]}}